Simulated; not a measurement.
{"material": "amorphous As₂₈S₇₂", "family": "chalcogenide glasses", "design": {"Ge": 0, "As": 28, "Sb": 0, "Si": 0, "Ga": 0, "chalcogens": {"S": 100}}, "nominal_atomic_percent": {"As": 28, "S": 72.0}, "method": "One small cell of this glass, which a learned potential quenched from the melt. r²SCAN-D3 in the DFT code relaxed the atoms without spin, in a cell whose volume the potential had set, and HSE06 was run on the result. A gap lies between a cell's highest filled and lowest empty levels at Γ. The gap without tail states leaves about four orbitals per hundred atoms out of each band. The formation energy is from the elements' crystals, with no correction. The quench is many orders of magnitude faster than any real melt's, and the glass has no hydrogen or pores, so a deposited film may be denser or lighter. This composition may crystallise or unmix when it is really melted. In tests r²SCAN-D3 lowered the potential's resting cells by 20 to 75 meV/atom, so the potential's structures are approximate.", "check_against_measurements": "None of these values has been checked against measurements.", "atoms_in_the_cell": {"As": 22, "S": 56}, "shows_crystalline_order": false, "formation_energy_ev_per_atom": -0.014, "r2scan_gap_ev": 1.555, "r2scan_gap_without_tail_states_ev": 2.083, "hse06_gap_ev": 2.244, "hse06_gap_without_tail_states_ev": 2.755, "relaxation": {"converged": true, "steps": 35, "energy_change_ev": -2.934, "largest_force_left_ev_per_angstrom": 0.063}, "structure_from_the_learned_potential": {"cubic_cell_side_angstrom": 12.858, "positions_angstrom": {"As": [[5.769, 3.748, 7.858], [7.788, 0.948, 4.087], [2.186, 10.69, 8.027], [5.328, 0.798, 6.082], [5.819, 9.526, 4.01], [0.974, 8.805, 5.241], [7.013, 10.314, 8.46], [1.071, 7.018, 11.192], [4.524, 8.564, 7.575], [6.55, 7.419, 1.79], [4.0, 5.104, 10.594], [9.68, 11.198, 6.584], [11.072, 5.18, 11.649], [2.545, 9.207, 1.29], [7.222, 9.449, 11.869], [0.014, 4.767, 5.34], [9.264, 3.945, 3.572], [1.296, 0.13, 10.566], [1.607, 4.094, 2.251], [12.666, 1.827, 6.233], [9.585, 6.106, 5.823], [12.828, 10.306, 12.112]], "S": [[3.252, 5.274, 1.066], [5.921, 11.293, 11.491], [2.749, 2.196, 2.76], [3.81, 10.389, 6.419], [9.935, 11.077, 4.296], [6.631, 1.663, 7.725], [5.836, 2.078, 4.286], [8.316, 3.197, 10.137], [12.738, 11.298, 10.034], [11.104, 12.73, 4.157], [6.909, 12.149, 5.427], [4.833, 7.601, 3.274], [9.759, 7.047, 11.824], [7.304, 12.633, 10.771], [0.165, 11.933, 4.176], [7.445, 0.005, 1.998], [12.034, 12.091, 0.463], [3.23, 9.142, 9.343], [3.37, 6.81, 6.532], [2.87, 12.656, 8.932], [7.387, 4.089, 2.206], [4.361, 3.152, 9.52], [2.162, 10.736, 12.513], [7.032, 8.482, 9.814], [1.256, 0.163, 5.557], [5.507, 8.334, 12.829], [8.193, 4.339, 5.535], [11.172, 1.773, 10.51], [11.243, 4.979, 6.91], [7.653, 9.161, 2.711], [8.602, 11.582, 9.558], [9.177, 0.557, 1.05], [11.625, 8.628, 5.784], [0.416, 8.851, 2.014], [1.339, 3.428, 6.625], [1.419, 7.237, 6.864], [0.549, 2.802, 0.685], [2.887, 10.735, 2.964], [11.609, 10.112, 7.209], [1.593, 1.156, 1.399], [12.795, 6.007, 0.01], [12.139, 2.87, 4.263], [4.876, 11.128, 2.641], [8.223, 4.581, 0.418], [10.752, 8.317, 10.53], [9.921, 2.504, 9.021], [10.001, 11.613, 0.401], [0.879, 7.422, 3.424], [7.484, 4.726, 9.105], [1.789, 5.147, 10.151], [10.15, 6.047, 3.617], [8.366, 9.387, 6.9], [0.12, 1.81, 9.494], [10.221, 4.044, 0.602], [12.223, 7.208, 9.625], [4.044, 3.942, 12.589]]}}, "structure_relaxed_by_dft": {"cubic_cell_side_angstrom": 12.858, "positions_angstrom": {"As": [[5.843, 3.768, 7.726], [7.218, 1.49, 3.645], [1.923, 10.843, 8.266], [4.817, 1.189, 5.704], [5.474, 9.418, 3.569], [0.609, 9.03, 5.31], [7.035, 10.108, 8.496], [1.494, 7.119, 11.449], [4.516, 9.156, 7.474], [6.301, 7.122, 1.526], [4.184, 5.15, 10.464], [9.477, 11.244, 6.619], [11.905, 4.702, 12.107], [1.799, 9.437, 1.311], [7.169, 8.814, 11.654], [0.437, 4.787, 5.538], [9.757, 3.71, 3.828], [0.925, 0.52, 10.591], [2.777, 3.697, 2.338], [0.18, 1.954, 6.323], [9.929, 5.581, 6.431], [11.943, 10.733, 11.974]], "S": [[4.372, 4.87, 1.071], [6.217, 10.874, 11.585], [3.434, 1.539, 2.428], [3.386, 10.863, 6.504], [9.828, 11.15, 4.393], [6.336, 1.614, 7.379], [5.447, 2.828, 4.194], [7.977, 2.676, 10.214], [12.139, 11.938, 10.057], [10.828, 0.089, 4.213], [6.163, 12.561, 4.692], [4.615, 7.37, 3.002], [10.301, 5.81, 10.884], [7.766, 12.096, 10.83], [12.827, 12.643, 3.848], [6.899, 0.903, 1.441], [11.517, 12.176, 0.867], [3.388, 9.428, 9.389], [3.48, 7.358, 6.438], [2.489, 0.075, 8.989], [7.889, 4.445, 2.612], [4.348, 3.215, 9.334], [1.321, 10.658, 12.276], [6.812, 8.076, 9.48], [1.046, 12.8, 5.59], [5.265, 7.963, 12.488], [8.833, 3.631, 5.884], [11.078, 2.359, 10.63], [11.863, 4.796, 7.329], [7.343, 9.035, 2.386], [8.893, 10.764, 9.763], [8.808, 1.003, 0.791], [11.411, 8.471, 6.124], [12.636, 9.224, 2.303], [1.911, 3.421, 6.655], [1.513, 7.592, 6.881], [1.396, 2.997, 0.688], [2.702, 11.044, 2.65], [11.217, 9.972, 7.486], [1.992, 1.001, 0.955], [0.181, 6.378, 0.28], [12.659, 2.932, 4.311], [4.607, 10.766, 1.94], [8.692, 4.08, 0.718], [10.939, 7.742, 11.089], [9.471, 1.576, 9.419], [9.52, 11.836, 1.098], [0.506, 7.686, 3.484], [7.645, 4.345, 9.042], [1.916, 5.201, 10.322], [10.594, 5.803, 4.259], [7.996, 9.533, 6.52], [12.77, 2.323, 9.539], [10.728, 3.8, 1.023], [12.663, 7.894, 10.014], [4.753, 3.799, 12.24]]}}, "run_times": ["a learned potential's quench at 0.5 K/ps in LAMMPS, 4 melts to a run, 4 runs (400 atoms): 6,921 to 7,105 s each on 4 vCPUs (AMD EPYC).", "a learned potential's quench of 6 small cells in LAMMPS (79 atoms): 285 s on 4 vCPUs (AMD EPYC).", "r²SCAN-D3 relaxation, 6 runs (78 to 79 atoms): 87 to 812 s each on 16 vCPUs (AMD EPYC, Intel Xeon).", "r²SCAN-D3 single point, 6 runs (78 to 79 atoms): 7 to 19 s each on 16 vCPUs (AMD EPYC, Intel Xeon).", "HSE06 single point, 6 runs (78 to 79 atoms): 14 to 43 s each on 16 vCPUs (AMD EPYC, Intel Xeon)."]}